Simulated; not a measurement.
{"series": "P at the Σ3 (111)[1-10] symmetric tilt boundary of bcc metals", "what_changes": "the host", "about": "These values are gathered from the members' own records, and the series may have further members that aren't given here. A pair of members is compared in the methods that have both. The methods disagree on it if two put it in opposite orders, each by more than any stated margin, and it's otherwise too close to tell if one is within that margin. Signs are counted likewise. A percentage is null where the mean size is within the margin. Agreement between methods doesn't show that they're right.", "quantities": [{"quantity": "segregation energy, in eV: the guest's lowest form at the boundary less its lowest in the bulk, so negative where it's bound", "methods_and_checks": ["r²SCAN relaxations, from a learned potential's search, with the other methods as single points on those structures, scaled to their own lattices. They're at 0 K, with one guest in a small periodic cell. In our tests on 14 cases in metals, twice the area moved the lowest segregation energy by 0.04 eV on average (6% of the mean size, and at most 0.20 eV), and the change in the work of separation by 0.05 eV on average (5% of the mean size, and at most 0.39 eV). Harder searches on other potentials found a form over 0.05 eV lower, in the bulk or at the boundary, in none of 40 random cases, and on the faces in 1 of 40. This sort missed its lab check, of segregation energies in metals. Differences between guests' enthalpies in one metal were off by 0.43 eV, or 139% of their measured size. The median of three of our higher-energy boundaries stood for a polycrystal. Ours is the lowest site's energy at 0 K, while a measurement is made hot, and averages over many sites."], "members": [{"member": "Mo", "note": "Some forms at the boundary were set aside, since their host stayed below the clean cell's energy without the guest. So that cell isn't its own lowest form.", "r²SCAN": -1.83, "PBEsol": -1.58, "RPBE": -1.64}, {"member": "W", "r²SCAN": -2.9, "PBEsol": -2.5, "RPBE": -2.51}], "agreement": {"margin": 0.05, "all methods": {"on_each_member's_sign": {"agree": 2, "disagree": 0}, "on_each_pair's_order": {"agree": 1, "disagree": 0}}, "PBEsol against r²SCAN": {"on_each_member's_sign": {"agree": 2, "disagree": 0}, "on_each_pair's_order": {"agree": 1, "disagree": 0}, "mean_difference": 0.325, "mean_absolute_difference_as_percent_of_the_mean_size": 13.7, "mean_absolute_difference_in_changes_between_members_as_percent_of_their_mean_size": 14.0}, "RPBE against r²SCAN": {"on_each_member's_sign": {"agree": 2, "disagree": 0}, "on_each_pair's_order": {"agree": 1, "disagree": 0}, "mean_difference": 0.29, "mean_absolute_difference_as_percent_of_the_mean_size": 12.3, "mean_absolute_difference_in_changes_between_members_as_percent_of_their_mean_size": 18.7}}}, {"quantity": "change in the ideal work of separation, in eV for each guest, when the boundary is parted into two free faces, with the guest in its lowest form on or just under either face", "methods_and_checks": ["r²SCAN relaxations, from a learned potential's search, with the other methods as single points on those structures, scaled to their own lattices. They're at 0 K, with one guest in a small periodic cell. In our tests on 14 cases in metals, twice the area moved the lowest segregation energy by 0.04 eV on average (6% of the mean size, and at most 0.20 eV), and the change in the work of separation by 0.05 eV on average (5% of the mean size, and at most 0.39 eV). Harder searches on other potentials found a form over 0.05 eV lower, in the bulk or at the boundary, in none of 40 random cases, and on the faces in 1 of 40. This sort passed its lab check, of the sign of a guest's effect on cohesion in metals. Most of those measurements are loose, and the size of the change is unchecked."], "members": [{"member": "Mo", "note": "Some forms at the boundary were set aside, since their host stayed below the clean cell's energy without the guest. So that cell isn't its own lowest form.", "r²SCAN": -0.73, "PBEsol": -0.65, "RPBE": -0.72}, {"member": "W", "r²SCAN": -0.86, "PBEsol": -0.71, "RPBE": -0.9}], "agreement": {"margin": 0.05, "all methods": {"on_each_member's_sign": {"agree": 2, "disagree": 0}, "on_each_pair's_order": {"agree": 1, "disagree": 0}}, "PBEsol against r²SCAN": {"on_each_member's_sign": {"agree": 2, "disagree": 0}, "on_each_pair's_order": {"agree": 1, "disagree": 0}, "mean_difference": 0.115, "mean_absolute_difference_as_percent_of_the_mean_size": 14.5, "mean_absolute_difference_in_changes_between_members_as_percent_of_their_mean_size": 53.8}, "RPBE against r²SCAN": {"on_each_member's_sign": {"agree": 2, "disagree": 0}, "on_each_pair's_order": {"agree": 1, "disagree": 0}, "mean_difference": -0.015, "mean_absolute_difference_as_percent_of_the_mean_size": 3.1, "mean_absolute_difference_in_changes_between_members_as_percent_of_their_mean_size": 38.5}}}]}